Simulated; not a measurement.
{"formula": "BiAu3O6", "space_group": "C2/m", "property": "Bader charges", "method": {"name": "r²SCAN, with Bader's analysis of the density", "program": "our DFT code", "known_error": "In our tests on over 100 crystals, our DFT code's and VASP's mean charges of an element differed by 0.01 e in the median, and by about 0.3 e at most, in perchlorates, where our DFT code's match a calculation with all the electrons."}, "notes": ["A Bader charge is not an oxidation state: in a salt it's usually smaller, and in an alloy it also counts how the atoms share the space.", "Our own script averages the atoms' charges, and gives any maximum of the density on a bond between two like atoms of a non-metal or metalloid to those atoms.", "The values leave out spin–orbit coupling."], "caution": "The crystal's structure or ground state is in some doubt; see the notes after the results.", "structure": {"cell": {"a": 10.255, "b": 6.961, "c": 4.102, "beta": 94.91}, "sites": [["Bi", "2a", 0, 0, 0], ["Au", "2b", 0, 0.5, 0], ["Au", "4f", 0.25, 0.25, 0.5], ["O", "4i", 0.1521, 0, 0.555], ["O", "8j", 0.1233, 0.286, 0.1115]], "relaxed_in": "r²SCAN", "starting_structure": "a guess, made by putting other elements into another crystal's structure, and relaxing or resizing it with learned potentials"}, "values": {"mean_charges_e": {"Bi": 2.04, "Au": 1.21, "O": -0.95}, "mean_basin_volumes_Å3": {"Bi": 17.3, "Au": 18.7, "O": 12.1}}, "ground_state": {"method": "r²SCAN", "program": "our DFT code", "energy_above_hull_meV_per_atom": 0, "magnetic_order": "none"}, "notes_on_the_results": {"notes": ["The remaining notes are on the crystal's structure and ground state.", "The crystal's relaxation began in space group P-1 with 10 atoms in the primitive cell, and ended within 0.03 Å of the higher symmetry of space group C2/m.", "In r²SCAN, a gap as narrow as this crystal's is often half the real one, or less."]}, "run_times": {"this_property": ["Our DFT code, r²SCAN single point with Bader charges (10 atoms, 288 k-points): 7 s on 16 vCPUs (AMD EPYC)."]}}